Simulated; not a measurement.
{"subject": "Segregation of Cu to the Σ3 (110) twist boundary of Mo (bcc)", "series": ["Guests at the Σ3 (110) twist boundary of Mo (bcc), in which the guest changes", "Cu at the grain boundaries of Mo (bcc), in which the boundary changes", "Cu at the Σ3 (110) twist boundary of bcc metals, in which the host changes"], "method": "Plane-wave PAW r²SCAN, at a cutoff of 450 eV, with no spin–orbit coupling, zero-point energy or entropy. The periodic cell has 156 sites and one guest for every 0.84 nm² of the boundary, 9.5 Å from its images. Its size is fixed, and its second boundary, whose atoms are held, is 15.6 Å away. The learned potential PET-MAD proposed forms at the boundary from 27 starts. r²SCAN relaxed 7 of those forms, mostly the likeliest to be lowest. The perfect crystal, in a cell of 128 sites, was searched likewise. The starts had the guest both on sites and in holes, and an atom that it replaces goes to the perfect crystal. The boundary has more symmetry than the whole cell, so some of the forms that were relaxed may be near copies. Only the lowest of any that match is listed. A guest beside a vacancy wasn't tried, and a large one may lie lower there. Relaxations ran to 0.015 eV/Å, looser than the program's default, on 4 k-points with a Gaussian smearing of 0.25 eV. Each energy is a single point on 23 k-points, at a smearing of 0.15 eV, with a search for lower electronic states, extrapolated to no smearing. In those the program solves a few k-points and interpolates to the rest, which isn't its default, and the search's trials take a coarser mesh. The other cells' meshes are about as dense. The other methods are such single points on r²SCAN's lowest structures, scaled to their own volume of Mo: PBEsol (360 eV, lengths × 0.9932) and RPBE (360 eV, lengths × 1.008). Neighbours are an element's atoms up to 1.25 times as far as its nearest. A segregation energy is a form's energy less that of the guest's lowest form in the perfect crystal, so a negative one means that the boundary binds it. Whether the guest would dissolve or precipitate isn't tested.", "known_errors": "In our tests on 14 cases in metals, twice the area moved the lowest segregation energy by 0.04 eV on average (6% of the mean size, and at most 0.20 eV), and the change in the work of separation by 0.05 eV on average (5% of the mean size, and at most 0.39 eV). Harder searches on other potentials found a form over 0.05 eV lower, in the bulk or at the boundary, in none of 40 random cases, and on the faces in 1 of 40.", "lab_check": "This sort missed its lab check, of segregation energies in metals. Differences between guests' enthalpies in one metal were off by 0.43 eV, or 139% of their measured size. The median of three of our higher-energy boundaries stood for a polycrystal. Ours is the lowest site's energy at 0 K, while a measurement is made hot, and averages over many sites.", "clean_boundary": {"method": "r²SCAN", "crystal": "bcc", "sigma": 3, "disorientation_deg": 60.0, "energy_J_m2": 0.673, "excess_volume_A": 0.07, "work_of_separation_J_m2": 5.39, "roomiest_hole_radius_A": 1.93, "roomiest_hole_radius_in_the_bulk_A": 1.76, "repeat_in_coincidence_cells": 1, "found_by": "A search of 2,604 trials on interatomic potentials, ranked by the learned PET-MAD, varied the grains' slide, the boundary's number of atoms and its repeat, at the crystal's composition. r²SCAN relaxed the lowest candidates, and this is the lowest of those that ended soundly, or the simplest that ties with it."}, "in_the_perfect_crystal": [{"form": "in place of Mo", "r²SCAN": {"site_without_the_guest": {"neighbours": "14 Mo at a mean 2.91 Å", "Voronoi_volume_A3": 15.6}, "guest_to_neighbours_A": {"Mo": [2.74, 2.75, 2.75, 2.75, 2.75, 2.75, 2.75, 2.75, 3.1, 3.1, 3.1, 3.1, 3.1, 3.1]}, "guest_Voronoi_volume_A3": 15.7, "largest_move_of_the_host_A": 0.05, "guest_Bader_charge_e": -0.36}}], "at_the_boundary": [{"form": "in place of Mo, 1.2 Å from the plane", "r²SCAN": {"site_without_the_guest": {"neighbours": "13 Mo at a mean 2.89 Å", "Voronoi_volume_A3": 15.8}, "guest_to_neighbours_A": {"Mo": [2.67, 2.68, 2.69, 2.69, 2.72, 2.73, 2.81, 2.81, 3.0, 3.07, 3.08, 3.13, 3.15]}, "guest_Voronoi_volume_A3": 15.6, "largest_move_of_the_host_A": 0.09, "guest_Bader_charge_e": -0.41, "segregation_energy_eV": -0.29}}, {"form": "in place of Mo, 1.2 Å from the plane", "r²SCAN": {"site_without_the_guest": {"neighbours": "13 Mo at a mean 2.89 Å", "Voronoi_volume_A3": 15.8}, "guest_to_neighbours_A": {"Mo": [2.68, 2.68, 2.68, 2.68, 2.72, 2.73, 2.79, 2.8, 2.99, 3.06, 3.07, 3.17, 3.21]}, "guest_Voronoi_volume_A3": 15.5, "largest_move_of_the_host_A": 0.09, "guest_Bader_charge_e": -0.42, "segregation_energy_eV": -0.27}}, {"form": "in place of Mo, 1.1 Å from the plane (the roomiest site)", "r²SCAN": {"site_without_the_guest": {"neighbours": "14 Mo at a mean 2.93 Å", "Voronoi_volume_A3": 16.1}, "guest_to_neighbours_A": {"Mo": [2.7, 2.71, 2.74, 2.74, 2.75, 2.76, 2.79, 2.83, 3.0, 3.08, 3.09, 3.14, 3.15, 3.34]}, "guest_Voronoi_volume_A3": 15.9, "largest_move_of_the_host_A": 0.17, "guest_Bader_charge_e": -0.38, "segregation_energy_eV": -0.03}}, {"form": "in place of Mo, 3.4 Å from the plane (the tightest site)", "r²SCAN": {"site_without_the_guest": {"neighbours": "14 Mo at a mean 2.90 Å", "Voronoi_volume_A3": 15.5}, "guest_to_neighbours_A": {"Mo": [2.73, 2.73, 2.74, 2.74, 2.74, 2.74, 2.75, 2.75, 3.05, 3.05, 3.08, 3.09, 3.12, 3.12]}, "guest_Voronoi_volume_A3": 15.5, "largest_move_of_the_host_A": 0.08, "guest_Bader_charge_e": -0.35, "segregation_energy_eV": 0.08}}], "lowest_form": {"segregation_energy_eV": {"r²SCAN": -0.29, "PBEsol": -0.25, "RPBE": -0.25}, "agreement": "The methods agree on the sign. In r²SCAN, PBEsol and RPBE the boundary binds the guest. They span 0.04 eV, or 14% of the largest."}, "cohesion": {"method": "The cell is parted at the weakest cut that was found for the clean boundary (others may be as weak) by 13 Å of vacuum, with a dipole correction, and relaxed. The change in the work of separation is the guest's energy on the faces less that in its lowest form at the boundary (Rice and Wang's measure), so a positive one strengthens it and a negative one embrittles it. This is ideal brittle parting, with no plasticity, and it matters only as far as the guest gathers there. r²SCAN relaxed 2 of the potential's forms on the faces.", "lab_check": "This sort passed its lab check, of the sign of a guest's effect on cohesion in metals. Most of those measurements are loose, and the size of the change is unchecked.", "with_the_guest_in_its_lowest_form_on_or_just_under_either_face": {"form": "in place of Mo, in the outermost plane of a face", "r²SCAN": {"site_without_the_guest": {"neighbours": "10 Mo at a mean 2.87 Å"}, "guest_to_neighbours_A": {"Mo": [2.65, 2.65, 2.77, 2.77, 2.78, 2.78, 3.0, 3.0, 3.12, 3.12]}, "largest_move_of_the_host_A": 0.06, "guest_Bader_charge_e": -0.42, "change_in_work_function_eV": -0.03, "segregation_energy_eV": -0.86}, "change_in_work_of_separation_eV_per_guest": {"r²SCAN": -0.57, "PBEsol": -0.57, "RPBE": -0.61}, "at_this_coverage": {"r²SCAN": {"J_m2": -0.11, "percent_of_the_clean_work": -2.0}}, "agreement": "The methods agree on the sign. In r²SCAN, PBEsol and RPBE it lowers the work of separation of the boundary. They span 0.04 eV, or 7% of the largest."}, "with_the_guest_left_where_that_cut_finds_it": "the same form"}, "structure": {"about": "The lowest form at the boundary, relaxed in r²SCAN, in Å, from the guest outwards. The boundary is normal to z.", "cell": [[7.718, 5.457, 0.0], [-7.718, 5.457, 0.0], [-1.294, -1.03, 29.101]], "atoms": "Cu 0.00 0.00 0.00; Mo -1.32 0.09 -2.32; Mo 2.52 -0.90 -0.05; Mo 1.25 0.95 2.19; Mo -1.36 -0.88 2.15; Mo -0.05 2.72 -0.05; Mo -0.06 -2.73 -0.05; Mo -2.63 0.96 -0.13; Mo 1.23 1.01 -2.32; Mo 1.21 -1.76 2.12; Mo 2.47 1.81 -0.04; Mo -1.33 1.82 2.11; Mo 1.23 -1.73 -2.30; Mo -2.61 -1.76 -0.10; Mo -1.35 -2.65 -2.41; Mo -1.35 2.83 -2.40; Mo -0.06 0.02 4.37; Mo 3.80 0.02 2.15; Mo 2.50 -3.61 -0.04; Mo -1.34 -3.61 2.14; Mo 1.23 3.66 2.15; Mo -3.91 0.02 2.15; Mo 1.24 3.73 -2.34; Mo 3.82 -0.78 -2.40; Mo -3.89 -0.78 -2.41; Mo -0.06 -0.80 -4.58; Mo 3.81 1.96 -2.40; Mo -3.89 1.94 -2.39; Mo -0.05 1.92 -4.58; Mo 2.52 -0.89 4.37; Mo -0.06 -2.71 4.36; Mo 3.80 -2.71 2.15; Mo 1.23 -4.53 2.15; Mo -0.06 2.76 4.37; Mo 5.09 0.95 -0.11; Mo -2.63 0.94 4.36; Mo 1.24 -4.46 -2.34; Mo -3.91 -2.71 2.14; Mo 2.51 0.10 -4.58; Mo -5.21 -0.89 -0.05; Mo 2.52 1.85 4.37; Mo -2.62 1.02 -4.60; Mo 5.10 -1.78 -0.10; Mo -2.64 -1.80 4.37; Mo -2.62 -1.70 -4.60; Mo -0.05 -3.53 -4.60; Mo 2.52 -2.62 -4.59; Mo 2.52 2.83 -4.60; Mo 2.51 -3.60 4.36; Mo -0.05 4.66 -4.60; Mo 5.09 0.94 4.36; Mo 1.23 0.94 6.60; Mo 6.37 -0.88 2.14; Mo -1.34 -0.88 6.60; Mo 6.37 0.10 -2.40; Mo -5.20 -0.88 4.37; Mo -5.19 0.10 -4.60; Mo 5.09 -1.80 4.35; Mo 5.09 1.02 -4.61; Mo 1.23 -1.79 6.60; Mo -1.34 0.10 -6.82; Mo -0.06 -5.44 4.37; Mo -1.35 1.84 6.60; Mo 1.23 1.01 -6.82; Mo 5.09 -1.71 -4.61; Mo 1.23 -1.71 -6.81; Mo -1.34 -2.62 -6.83; Mo -1.34 2.83 -6.82; Mo 3.80 0.03 6.60; Mo -1.35 -3.61 6.60; Mo 1.23 3.67 6.60; Mo 7.67 0.00 -0.05; Mo -3.92 0.03 6.60; Mo 3.80 -0.80 -6.82; Mo 1.23 3.74 -6.82; Mo -3.91 -0.80 -6.82; Mo 3.81 1.93 -6.82; Mo 3.80 -2.70 6.61; Mo 1.23 -4.52 6.60; Mo -3.91 1.93 -6.82; Mo -3.91 -2.70 6.61; Mo 1.24 -4.44 -6.82; Mo -0.06 0.03 8.81; Mo -0.05 -0.81 -9.05; Mo 6.37 -0.88 6.60; Mo -0.06 -2.70 8.81; Mo 2.52 -0.88 8.82; Mo -0.06 2.76 8.81; Mo -0.05 1.92 -9.05; Mo -2.63 0.94 8.82; Mo 6.38 0.10 -6.83; Mo 2.52 1.85 8.82; Mo -2.63 -1.79 8.82; Mo 2.52 0.10 -9.05; Mo -2.62 1.01 -9.05; Mo -2.62 -1.71 -9.05; Mo -0.05 -3.54 -9.05; Mo 2.52 -2.62 -9.06; Mo 2.52 2.83 -9.06; Mo 2.52 -3.61 8.82; Mo -0.05 4.65 -9.05; Mo 5.09 0.94 8.83; Mo -5.20 -0.88 8.83; Mo 5.09 -1.79 8.82; Mo -0.06 -5.42 8.81; Mo 5.09 1.01 -9.05; Mo -5.20 0.10 -9.05; Mo 5.09 -1.72 -9.05; Mo 1.22 0.96 11.02; Mo -1.33 -0.88 11.02; Mo 1.22 -1.77 11.02; Mo -1.33 1.85 11.02; Mo -1.33 0.10 -11.29; Mo 1.24 1.01 -11.29; Mo 1.24 -1.72 -11.29; Mo -1.34 -2.63 -11.29; Mo -1.33 -3.61 11.02; Mo 1.22 3.69 11.02; Mo -1.34 2.83 -11.29; Mo 3.80 0.02 11.09; Mo -3.91 0.02 11.09; Mo 3.81 -0.81 -11.29; Mo 1.24 3.74 -11.29; Mo 1.22 -4.50 11.02; Mo -3.91 -0.81 -11.29; Mo 3.80 -2.71 11.09; Mo 3.81 1.92 -11.28; Mo -3.91 -2.71 11.09; Mo -3.91 1.92 -11.28; Mo 1.24 -4.45 -11.29; Mo 6.38 -0.88 11.02; Mo 6.38 0.10 -11.29; Mo -0.06 -0.01 13.32; Mo -0.05 -0.81 -13.52; Mo -0.06 2.72 13.32; Mo -0.06 -2.74 13.32; Mo 2.52 0.90 13.38; Mo -0.05 1.92 -13.52; Mo -2.64 -0.95 13.39; Mo 2.52 -1.83 13.38; Mo 2.52 0.10 -13.52; Mo -2.64 1.78 13.39; Mo -2.62 1.01 -13.50; Mo -2.62 -1.72 -13.50; Mo -0.05 -3.54 -13.52; Mo 2.52 -2.63 -13.52; Mo 2.52 2.82 -13.52; Mo -2.64 -3.68 13.39; Mo -0.05 4.65 -13.52; Mo 5.08 -0.95 13.39; Mo -5.19 0.90 13.38; Mo -0.06 -5.47 13.32; Mo 5.10 1.01 -13.50; Mo -5.19 -1.83 13.38; Mo -5.20 0.10 -13.52; Mo 5.10 -1.72 -13.50"}, "run_times": ["relaxations with the learned potential PET-MAD, which propose the guest's sites, 3 runs (128 to 156 atoms): 60 to 79 s each on 16 vCPUs (Intel Xeon).", "r²SCAN relaxation, 13 runs (128 to 156 atoms): 177 to 1,640 s each on 8 vCPUs (AMD EPYC, Intel Xeon).", "r²SCAN single point, with a search for lower electronic states, in the DFT code, 9 runs (128 to 156 atoms): 340 to 2,510 s each on 16 vCPUs (AMD EPYC, Intel Xeon).", "r²SCAN single point, with a search for lower electronic states, in the DFT code, 2 runs (128 to 156 atoms): 45 to 94 s each on one H100.", "PBEsol stresses of the perfect crystal, for its lattice, in the DFT code (1 atoms): 5 s on 16 vCPUs (AMD EPYC).", "PBEsol single point, with a search for lower electronic states, in the DFT code, 2 runs (128 atoms): 23 to 25 s each on one H200.", "RPBE stresses of the perfect crystal, for its lattice, in the DFT code (1 atoms): 4 s on 16 vCPUs (AMD EPYC).", "RPBE single point, with a search for lower electronic states, in the DFT code, 3 runs (128 to 156 atoms): 21 to 40 s each on one H100.", "RPBE single point, with a search for lower electronic states, in the DFT code (128 atoms): 15 s on one H200.", "PBEsol single point, with a search for lower electronic states, in the DFT code, 2 runs (156 atoms): 536 to 802 s each on 16 vCPUs (Intel Xeon).", "RPBE single point, with a search for lower electronic states, in the DFT code, 2 runs (156 atoms): 552 to 602 s each on 16 vCPUs (AMD EPYC, Intel Xeon).", "r²SCAN relaxation (156 atoms): 14 s on one H200.", "r²SCAN relaxation, 3 runs (156 to 157 atoms): 665 to 934 s each on 16 vCPUs (Intel Xeon).", "r²SCAN single point, with a search for lower electronic states, in the DFT code (156 atoms): 82 s on one H200.", "PBEsol single point, with a search for lower electronic states, in the DFT code, 2 runs (156 atoms): 35 to 37 s each on one H100."]}